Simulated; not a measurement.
{"material": "P4₂/mnm RuO₂(110) on P2₁/c La₂SiO₅(010)", "family": "metals on semiconductors and insulators", "design": {"substrate": "La2SiO5", "film": "RuO2", "fit": 1}, "method": "One abrupt interface between two stoichiometric slabs in vacuum, at 0 K, with the film strained to the substrate. Indices are on the axes of each space group's standard setting. Each crystal was relaxed beforehand in r²SCAN+rVV10 in VASP. The learned potential PET-MAD ranked its faces and endings, and with D3 chose the arrangement, and but for magnetic metals and some other magnets set the film's thinning and inner displacements and each slab's far face, which DFT holds as they are. r²SCAN+rVV10 in our DFT code (PAW, 480 eV, dipole correction) relaxed up to 6 Å on each side of the interface, and the same atoms of each slab alone, for up to three pairs of endings. The values are those of the pair with the highest work of separation less the cost of its two cuts, which is the potential's less what the bare slabs gain in DFT. Band edges are those of the unstrained bulk crystals in HSE06, plus any spin–orbit shift from r²SCAN in VASP, lined up by the atoms' potentials in each slab's middle, and followed to the interface along any field there.", "check_against_measurements": {"summary": "The barriers were compared with published measurements on 249 pairs, whatever face was measured and with a pair's two barriers related by its measured gap, and were 0.45 eV off for electrons and 0.53 for holes (root mean square), with the largest misses on wide gaps. Their differences between two substrates under one metal beat predicting none, though for electrons only narrowly without the gaps of over 5 eV, but those between two metals on one substrate didn't: they were 0.44 eV off against 0.38, though 70% of those measured at 0.2 eV or more had the right sign. The works were compared with those of 62 pairs, mostly from liquid drops on ceramics or glass and then raised by 28% (the median by which the solid metals' calculated surface energies exceed their liquids' measured surface tensions), and were 0.76 J/m² too high on average, most of all on nitrides, SiC and diamond, and their differences were worse than predicting none (1.04 against 0.54 J/m²). The dipole is unchecked. Where two metals' barriers were calculated to differ by 0.65 eV or more, the measured difference was typically a third of that, so a ranking of metals is the calculation's, and may not hold in real contacts. The 25 electron barriers that were calculated at 0.6 eV or less, with 1.5 eV or more for holes, were 0.5 eV too low on average. About a fifth of the library was added after this comparison: most of its magnets, ordered alloys and semimetals, every crystal of over 24 atoms, and those with Pr, Nd or a noble gas. Eleven electron barriers with those metals, seven of them Cr's, were then 0.77 eV off, or 0.43 without Cr on BN, which was 2.2 eV too low. Three more were stopped unfinished.", "properties": {"electron barrier": {"bar": "missed, with an error in a change of substrate of 0.63 eV, against a bar of 0.40 and 1.31 for predicting no change", "least_change_taken_as_resolved": "0.65 eV"}, "hole barrier": {"bar": "missed, with an error in a change of substrate of 0.80 eV, against a bar of 0.40 and 1.71 for predicting no change", "least_change_taken_as_resolved": "0.8 eV"}}, "failed": {"a barrier's change between two metals on one substrate": "an error of 0.44 eV, against a bar of 0.40 and 0.38 for predicting no change", "work of separation": "an error in a change of 1.04 J/m², against a bar of 0.45 and 0.54 for predicting no change"}}, "known_limit": "Against measurements of liquid metals on crystals with a gap, this method's works of separation did worse than predicting no change. They are those of ideal, clean faces, and can be many times the measured ones, above all on diamond, SiC and nitrides.", "warnings": ["Only those faces of La₂SiO₅ that have small cells were tried, so it may have one of lower energy.", "Nothing tests how far the two crystals would react in time, or whether this interface could be grown. Other faces, endings or oxygen contents can give very different values."], "caution": "Some of these results are doubtful; see the notes after them.", "substrate": {"formula": "La2SiO5", "space_group": "P2_1/c", "lattice_lengths_A": [9.279, 7.502, 7.012], "face": "(010)", "cells_in_the_ending": 1, "outer_planes_before_relaxing": "O, La₂O₂ at 0.8 Å, SiO at 1.3 Å, O at 1.6 Å", "on_the_relaxed_bare_face": "each element's outermost atom lies at a depth of 0.0 Å for O, 0.9 Å for La and 1.2 Å for Si", "hse06_gap_eV": 6.24, "r2scan_rvv10_gap_without_spin_orbit_coupling_eV": 5.07, "spin_orbit_coupling_included": true, "bare_ionisation_energy_eV": 6.88, "bare_electron_affinity_eV": 0.64}, "film": {"formula": "RuO2", "space_group": "P4_2/mnm", "lattice_lengths_A": [4.469, 4.469, 3.11], "face": "(110)", "cells_in_the_ending": 1, "outer_planes_before_relaxing": "O, Ru₂O₂ at 1.2 Å, O at 2.5 Å", "on_the_relaxed_bare_face": "each element's outermost atom lies at a depth of 0.0 Å for O and 1.0 Å for Ru", "note": "The lattice lengths are the unstrained crystal's, and the bare levels the strained film's.", "bare_work_function_eV": 5.51}, "fit": "6 cells of RuO₂(110) on 2 of La₂SiO₅(010), with [1-12] along [100], in 123.3 Å² and 304 atoms; the film is strained by +4.7% and −0.1% in the plane and −0.9% along its normal", "values": {"electron_barrier_eV": 4.08, "hole_barrier_eV": 2.16, "work_of_separation_J_per_m2": 0.94, "shortest_distance_across_A": 1.96, "interface_dipole_eV": 0.8}, "standard_errors": {}, "definitions": {"electron_barrier_eV": "The substrate's conduction edge less the Fermi level.", "hole_barrier_eV": "The Fermi level less the substrate's valence edge.", "work_of_separation_J_per_m2": "The energy to part the interface into two relaxed slabs, with the film still strained.", "shortest_distance_across_A": "The shortest distance between an atom of the substrate and one of the film.", "interface_dipole_eV": "How far joining raises the film's levels against the substrate's, from where a common vacuum level puts them."}, "search": ["the learned potential PET-MAD, with D3's dispersion, relaxed 32 placings, and has a work of separation of 1.04 J/m² for this one", "La₂SiO₅ ends, before relaxing and in one cell of its face, in O, La₂O₂ at 0.8 Å, SiO at 1.3 Å, O at 1.6 Å", "RuO₂ ends, before relaxing and in one cell of its face, in O, Ru₂O₂ at 1.2 Å, O at 2.5 Å"], "other_endings": [], "bonding": "shortest distance across 1.96 Å (Ru–O, the film's atom first); contacts within 1.17 times their covalent radii and 0.7 Å of both atoms' shortest: Ru–O 2.4 per nm² at 1.96–2.07 Å, O–La 8.1 per nm² at 2.37–3.12 Å, Ru–La 2.4 per nm² at 3.18–3.31 Å", "structure": {"cell_A": [[-2.962, 8.794, 0.0], [-14.023, 0.0, 0.0], [0.0, 0.0, 44.8]], "symbols": "O La O O La Si O O O O Si La O O La O O La O O La Si O O O O Si La O O La O O La O O La Si O O O O Si La O O La O O La O O La Si O O O O Si La O O La O O La O O La Si O O O O Si La O O La O O La O O La Si O O O O Si La O O La O O La O O La Si O O O O Si La O O La O O La O O La Si O O O O Si La O O La O O La O O La Si O O O O Si La O O La O O La O O La Si O O O O Si La O O La O O Ru Ru O O O O Ru Ru O O O O Ru Ru O O O O Ru Ru O O O O Ru Ru O O O O Ru Ru O O O O Ru Ru O O O O Ru Ru O O O O Ru Ru O O O O Ru Ru O O O O Ru Ru O O O O Ru Ru O O O O Ru Ru O O O O Ru Ru O O O O Ru Ru O O O O Ru Ru O O O O Ru Ru O O O O Ru Ru O O O O Ru Ru O O O O Ru Ru O O O O Ru Ru O O O O Ru Ru O O O O Ru Ru O O O O Ru Ru O O O", "substrate_atoms": 160, "positions_from_the_learned_potential_A": [[-7.29, 3.74, 6.83], [-6.09, 5.48, 7.88], [-14.21, 1.08, 7.62], [-5.99, 7.81, 7.63], [-8.11, 8.63, 7.67], [-7.39, 2.65, 7.98], [-8.26, 6.3, 8.06], [-3.75, 5.42, 8.41], [-6.21, 3.13, 9.04], [-1.72, 2.62, 8.98], [-2.46, 6.11, 9.13], [-1.85, 0.14, 9.31], [-4.22, 0.94, 9.43], [-9.67, 7.7, 9.54], [-3.92, 3.39, 9.82], [-2.1, 5.21, 10.43], [-5.68, 5.25, 10.47], [-7.49, 3.4, 11.19], [-6.06, 7.77, 11.33], [-0.67, 1.0, 11.35], [-5.44, 0.08, 11.37], [-5.89, 6.2, 11.75], [-5.29, 2.57, 11.8], [-2.82, 3.19, 12.07], [-7.14, 5.59, 12.61], [-4.66, 6.22, 12.86], [-4.1, 2.63, 12.91], [-4.57, 8.69, 13.26], [-9.31, 7.8, 13.27], [-3.9, 1.05, 13.32], [-2.47, 5.37, 13.48], [-4.34, 3.58, 14.18], [-7.84, 3.58, 14.22], [-5.97, 5.37, 14.92], [-0.39, 1.05, 15.08], [-5.81, 7.8, 15.13], [-8.07, 8.69, 15.14], [-7.6, 2.63, 15.49], [-8.17, 6.22, 15.55], [-3.64, 5.59, 15.8], [-6.34, 3.2, 16.36], [-1.8, 2.58, 16.61], [-2.37, 6.17, 16.66], [-1.9, 0.1, 17.01], [-4.17, 0.99, 17.03], [-9.58, 7.74, 17.07], [-4.0, 3.42, 17.23], [-2.13, 5.21, 17.93], [-5.64, 5.21, 17.97], [-7.51, 3.42, 18.67], [-6.07, 7.74, 18.83], [-0.66, 0.99, 18.88], [-5.41, 0.1, 18.89], [-5.88, 6.17, 19.24], [-5.31, 2.58, 19.3], [-2.83, 3.2, 19.55], [-7.16, 5.61, 20.07], [-4.62, 6.19, 20.3], [-4.08, 2.58, 20.39], [-4.51, 8.69, 20.83], [-9.41, 7.77, 20.65], [-3.85, 1.01, 20.71], [-2.47, 5.29, 21.05], [-4.33, 3.52, 21.64], [-7.9, 3.61, 21.57], [-6.0, 5.36, 22.33], [-14.26, 1.07, 22.62], [-5.69, 7.75, 22.56], [-8.15, 8.74, 22.53], [-7.65, 2.7, 22.88], [-8.16, 6.34, 22.9], [-3.7, 5.34, 23.29], [-6.39, 3.4, 23.63], [-1.83, 2.5, 23.95], [-2.47, 5.96, 24.19], [-1.96, 0.14, 24.45], [-4.12, 1.03, 24.02], [-9.77, 7.91, 24.33], [-4.11, 3.15, 24.61], [-2.35, 4.88, 25.4], [-14.3, 3.74, 6.83], [-13.11, 5.48, 7.88], [-7.19, 1.08, 7.62], [-13.0, 7.81, 7.63], [-15.13, 8.63, 7.67], [-14.4, 2.65, 7.98], [-15.27, 6.3, 8.06], [-10.76, 5.42, 8.41], [-13.22, 3.13, 9.04], [-8.73, 2.62, 8.98], [-9.47, 6.11, 9.13], [-8.86, 0.14, 9.31], [-11.23, 0.94, 9.43], [-2.66, 7.7, 9.54], [-10.93, 3.39, 9.82], [-9.12, 5.21, 10.43], [-12.69, 5.25, 10.47], [-14.5, 3.4, 11.19], [-13.08, 7.77, 11.33], [-7.68, 1.0, 11.35], [-12.45, 0.08, 11.37], [-12.9, 6.2, 11.75], [-12.31, 2.57, 11.8], [-9.83, 3.19, 12.07], [-14.15, 5.59, 12.61], [-11.68, 6.22, 12.86], [-11.11, 2.63, 12.91], [-11.58, 8.69, 13.26], [-16.33, 7.8, 13.27], [-10.91, 1.05, 13.32], [-9.48, 5.37, 13.48], [-11.35, 3.58, 14.18], [-14.85, 3.58, 14.22], [-12.98, 5.37, 14.92], [-7.41, 1.05, 15.08], [-12.82, 7.8, 15.13], [-15.08, 8.69, 15.14], [-14.61, 2.63, 15.49], [-15.18, 6.22, 15.55], [-10.65, 5.59, 15.8], [-13.35, 3.2, 16.36], [-8.82, 2.58, 16.61], [-9.38, 6.17, 16.66], [-8.91, 0.1, 17.01], [-11.18, 0.99, 17.03], [-16.59, 7.74, 17.07], [-11.01, 3.42, 17.23], [-9.14, 5.21, 17.93], [-12.65, 5.21, 17.97], [-14.52, 3.42, 18.67], [-13.09, 7.74, 18.83], [-7.67, 0.99, 18.88], [-12.42, 0.1, 18.89], [-12.89, 6.17, 19.24], [-12.32, 2.58, 19.3], [-9.84, 3.2, 19.55], [-14.17, 5.58, 20.09], [-11.72, 6.23, 20.39], [-11.11, 2.64, 20.43], [-11.62, 8.74, 20.81], [-16.24, 7.76, 20.88], [-10.96, 1.08, 20.89], [-9.48, 5.39, 21.03], [-11.33, 3.68, 21.64], [-14.74, 3.55, 21.69], [-13.01, 5.32, 22.4], [-7.36, 1.14, 22.44], [-12.82, 7.83, 22.81], [-15.2, 8.54, 22.88], [-14.54, 2.65, 23.04], [-15.19, 6.0, 23.14], [-10.3, 5.4, 23.78], [-13.25, 3.3, 23.82], [-8.96, 2.48, 23.83], [-9.11, 6.42, 24.26], [-8.83, 0.2, 24.57], [-10.85, 1.05, 25.33], [-2.78, 7.54, 24.28], [-10.98, 3.37, 24.75], [-8.0, 6.43, 25.46], [-7.82, 7.11, 37.97], [-3.51, 1.25, 36.74], [-9.24, 7.84, 36.92], [-5.46, 0.89, 36.89], [-4.39, 3.07, 36.89], [-7.82, 7.11, 35.64], [-3.51, 1.24, 34.88], [-7.82, 7.1, 33.71], [-4.92, 1.98, 33.69], [-4.12, 3.79, 33.69], [-5.73, 0.16, 33.7], [-3.51, 1.24, 32.49], [-7.82, 7.1, 31.77], [-3.52, 1.24, 30.58], [-9.22, 7.83, 30.56], [-5.47, 0.86, 30.58], [-4.39, 3.09, 30.57], [-7.8, 7.12, 29.31], [-3.54, 1.24, 28.69], [-7.83, 7.01, 27.36], [-4.96, 1.93, 27.44], [-4.16, 3.86, 27.3], [-5.7, 0.09, 27.35], [-3.41, 1.38, 26.36], [-10.65, 8.58, 37.97], [-6.34, 2.71, 36.74], [-9.11, 0.52, 36.92], [-8.29, 2.35, 36.89], [-7.22, 4.54, 36.89], [-10.65, 8.57, 35.64], [-6.34, 2.71, 34.88], [-10.65, 8.57, 33.71], [-7.75, 3.44, 33.69], [-6.95, 5.26, 33.69], [-8.56, 1.62, 33.7], [-6.34, 2.71, 32.49], [-10.65, 8.57, 31.77], [-6.35, 2.7, 30.56], [-9.12, 0.52, 30.56], [-8.3, 2.33, 30.57], [-7.22, 4.56, 30.56], [-10.66, 8.59, 29.4], [-6.38, 2.66, 28.64], [-10.58, 8.52, 27.56], [-7.74, 3.4, 27.37], [-6.9, 5.2, 27.45], [-8.55, 1.54, 27.24], [-6.31, 2.67, 26.28], [-10.52, 1.25, 37.97], [-9.17, 4.18, 36.74], [-11.94, 1.98, 36.92], [-11.12, 3.82, 36.89], [-10.05, 6.0, 36.89], [-10.52, 1.24, 35.64], [-9.17, 4.17, 34.88], [-10.52, 1.24, 33.71], [-10.59, 4.91, 33.69], [-9.78, 6.72, 33.69], [-11.39, 3.09, 33.7], [-9.17, 4.17, 32.49], [-10.52, 1.24, 31.77], [-9.17, 4.17, 30.55], [-11.92, 1.97, 30.55], [-11.12, 3.79, 30.55], [-10.04, 6.02, 30.54], [-10.5, 1.25, 29.29], [-9.16, 4.13, 28.62], [-10.57, 1.19, 27.33], [-10.59, 4.93, 27.42], [-9.79, 6.71, 27.47], [-11.45, 3.08, 27.27], [-9.2, 4.09, 26.29], [-13.35, 2.72, 37.97], [-12.0, 5.64, 36.74], [-14.77, 3.45, 36.92], [-13.95, 5.29, 36.89], [-12.88, 7.47, 36.89], [-13.35, 2.71, 35.64], [-12.0, 5.64, 34.88], [-13.35, 2.71, 33.71], [-13.42, 6.37, 33.69], [-12.61, 8.19, 33.69], [-14.22, 4.55, 33.7], [-12.0, 5.64, 32.49], [-13.35, 2.71, 31.77], [-12.0, 5.64, 30.55], [-14.78, 3.45, 30.56], [-13.96, 5.26, 30.57], [-12.87, 7.49, 30.57], [-13.34, 2.73, 29.39], [-12.03, 5.64, 28.61], [-13.41, 2.72, 27.54], [-13.41, 6.35, 27.33], [-12.53, 8.15, 27.24], [-14.24, 4.55, 27.38], [-12.03, 5.57, 26.19], [-2.16, 4.18, 37.97], [-14.83, 7.11, 36.74], [-3.58, 4.91, 36.92], [-2.76, 6.75, 36.89], [-12.75, 0.14, 36.89], [-2.16, 4.18, 35.64], [-14.83, 7.1, 34.88], [-2.16, 4.17, 33.71], [-16.25, 7.84, 33.69], [-12.48, 0.86, 33.69], [-3.03, 6.02, 33.7], [-14.83, 7.1, 32.49], [-2.16, 4.17, 31.77], [-14.82, 7.1, 30.56], [-3.56, 4.9, 30.57], [-2.76, 6.72, 30.57], [-12.73, 0.16, 30.57], [-2.17, 4.16, 29.33], [-14.79, 7.11, 28.64], [-2.18, 4.3, 27.39], [-16.21, 7.87, 27.44], [-12.52, 0.91, 27.47], [-3.08, 6.11, 27.51], [-14.82, 7.14, 26.31], [-4.99, 5.65, 37.97], [-3.64, 8.57, 36.74], [-6.41, 6.38, 36.92], [-5.59, 8.22, 36.89], [-1.56, 1.6, 36.89], [-4.99, 5.64, 35.64], [-3.64, 8.57, 34.88], [-4.99, 5.64, 33.71], [-2.09, 0.51, 33.69], [-1.28, 2.33, 33.69], [-5.86, 7.49, 33.7], [-3.64, 8.57, 32.49], [-4.99, 5.64, 31.77], [-3.63, 8.57, 30.58], [-6.42, 6.38, 30.57], [-5.6, 8.19, 30.58], [-1.55, 1.63, 30.57], [-5.0, 5.64, 29.42], [-3.61, 8.57, 28.69], [-5.0, 5.68, 27.58], [-2.07, 0.57, 27.53], [-1.29, 2.39, 27.42], [-5.86, 7.48, 27.35], [-3.61, 8.71, 26.37]], "relaxed_positions_A": [[-7.29, 3.74, 6.83], [-6.09, 5.48, 7.88], [-14.21, 1.08, 7.62], [-5.99, 7.81, 7.63], [-8.11, 8.63, 7.67], [-7.39, 2.65, 7.98], [-8.26, 6.3, 8.06], [-3.75, 5.42, 8.41], [-6.21, 3.13, 9.04], [-1.72, 2.62, 8.98], [-2.46, 6.11, 9.13], [-1.85, 0.14, 9.31], [-4.22, 0.94, 9.43], [-9.67, 7.7, 9.54], [-3.92, 3.39, 9.82], [-2.1, 5.21, 10.43], [-5.68, 5.25, 10.47], [-7.49, 3.4, 11.19], [-6.06, 7.77, 11.33], [-0.67, 1.0, 11.35], [-5.44, 0.08, 11.37], [-5.89, 6.2, 11.75], [-5.29, 2.57, 11.8], [-2.82, 3.19, 12.07], [-7.14, 5.59, 12.61], [-4.66, 6.22, 12.86], [-4.1, 2.63, 12.91], [-4.57, 8.69, 13.26], [-9.31, 7.8, 13.27], [-3.9, 1.05, 13.32], [-2.47, 5.37, 13.48], [-4.34, 3.58, 14.18], [-7.84, 3.58, 14.22], [-5.97, 5.37, 14.92], [-0.39, 1.05, 15.08], [-5.81, 7.8, 15.13], [-8.07, 8.69, 15.14], [-7.6, 2.63, 15.49], [-8.17, 6.22, 15.55], [-3.64, 5.59, 15.8], [-6.34, 3.2, 16.36], [-1.8, 2.58, 16.61], [-2.37, 6.17, 16.66], [-1.9, 0.1, 17.01], [-4.17, 0.99, 17.03], [-9.58, 7.74, 17.07], [-4.0, 3.42, 17.23], [-2.13, 5.21, 17.93], [-5.64, 5.21, 17.97], [-7.51, 3.42, 18.67], [-6.07, 7.74, 18.83], [-0.66, 0.99, 18.88], [-5.41, 0.1, 18.89], [-5.88, 6.17, 19.24], [-5.31, 2.58, 19.3], [-2.83, 3.2, 19.55], [-7.16, 5.63, 20.08], [-4.64, 6.19, 20.33], [-4.08, 2.58, 20.39], [-4.53, 8.68, 20.78], [-9.42, 7.78, 20.68], [-3.86, 1.01, 20.73], [-2.48, 5.28, 21.02], [-4.32, 3.5, 21.67], [-7.88, 3.61, 21.58], [-6.01, 5.35, 22.32], [-14.29, 1.04, 22.61], [-5.72, 7.74, 22.58], [-8.14, 8.72, 22.54], [-7.65, 2.7, 22.89], [-8.21, 6.32, 22.95], [-3.73, 5.34, 23.34], [-6.39, 3.38, 23.67], [-1.82, 2.5, 23.96], [-2.47, 5.95, 24.21], [-1.94, 0.13, 24.41], [-4.1, 0.99, 24.08], [-9.74, 7.95, 24.42], [-4.09, 3.14, 24.55], [-2.33, 4.87, 25.43], [-14.3, 3.74, 6.83], [-13.11, 5.48, 7.88], [-7.19, 1.08, 7.62], [-13.0, 7.81, 7.63], [-15.13, 8.63, 7.67], [-14.4, 2.65, 7.98], [-15.27, 6.3, 8.06], [-10.76, 5.42, 8.41], [-13.22, 3.13, 9.04], [-8.73, 2.62, 8.98], [-9.47, 6.11, 9.13], [-8.86, 0.14, 9.31], [-11.23, 0.94, 9.43], [-2.66, 7.7, 9.54], [-10.93, 3.39, 9.82], [-9.12, 5.21, 10.43], [-12.69, 5.25, 10.47], [-14.5, 3.4, 11.19], [-13.08, 7.77, 11.33], [-7.68, 1.0, 11.35], [-12.45, 0.08, 11.37], [-12.9, 6.2, 11.75], [-12.31, 2.57, 11.8], [-9.83, 3.19, 12.07], [-14.15, 5.59, 12.61], [-11.68, 6.22, 12.86], [-11.11, 2.63, 12.91], [-11.58, 8.69, 13.26], [-16.33, 7.8, 13.27], [-10.91, 1.05, 13.32], [-9.48, 5.37, 13.48], [-11.35, 3.58, 14.18], [-14.85, 3.58, 14.22], [-12.98, 5.37, 14.92], [-7.41, 1.05, 15.08], [-12.82, 7.8, 15.13], [-15.08, 8.69, 15.14], [-14.61, 2.63, 15.49], [-15.18, 6.22, 15.55], [-10.65, 5.59, 15.8], [-13.35, 3.2, 16.36], [-8.82, 2.58, 16.61], [-9.38, 6.17, 16.66], [-8.91, 0.1, 17.01], [-11.18, 0.99, 17.03], [-16.59, 7.74, 17.07], [-11.01, 3.42, 17.23], [-9.14, 5.21, 17.93], [-12.65, 5.21, 17.97], [-14.52, 3.42, 18.67], [-13.09, 7.74, 18.83], [-7.67, 0.99, 18.88], [-12.42, 0.1, 18.89], [-12.89, 6.17, 19.24], [-12.32, 2.58, 19.3], [-9.84, 3.2, 19.55], [-14.16, 5.59, 20.1], [-11.72, 6.24, 20.4], [-11.11, 2.64, 20.43], [-11.62, 8.74, 20.76], [-16.25, 7.75, 20.89], [-10.97, 1.08, 20.92], [-9.48, 5.4, 20.96], [-11.31, 3.68, 21.66], [-14.73, 3.54, 21.69], [-13.03, 5.31, 22.37], [-7.38, 1.12, 22.48], [-12.84, 7.82, 22.82], [-15.21, 8.51, 22.83], [-14.54, 2.63, 23.03], [-15.21, 5.98, 23.15], [-10.37, 5.45, 23.89], [-13.23, 3.24, 23.82], [-8.98, 2.49, 23.83], [-9.14, 6.44, 24.31], [-8.82, 0.19, 24.51], [-10.82, 1.09, 25.43], [-2.76, 7.53, 24.34], [-10.98, 3.38, 24.72], [-8.03, 6.42, 25.53], [-7.85, 7.13, 38.0], [-3.53, 1.27, 36.77], [-9.26, 7.87, 36.94], [-5.48, 0.91, 36.92], [-4.41, 3.09, 36.92], [-7.84, 7.13, 35.67], [-3.53, 1.26, 34.91], [-7.84, 7.13, 33.74], [-4.95, 2.0, 33.71], [-4.14, 3.81, 33.72], [-5.75, 0.18, 33.72], [-3.53, 1.26, 32.52], [-7.84, 7.12, 31.8], [-3.54, 1.26, 30.61], [-9.25, 7.85, 30.58], [-5.5, 0.87, 30.6], [-4.41, 3.11, 30.6], [-7.83, 7.15, 29.33], [-3.58, 1.27, 28.73], [-7.85, 7.03, 27.39], [-4.97, 1.95, 27.47], [-4.16, 3.87, 27.39], [-5.73, 0.1, 27.39], [-3.44, 1.44, 26.4], [-10.68, 8.6, 38.0], [-6.36, 2.73, 36.77], [-9.13, 0.54, 36.94], [-8.31, 2.37, 36.92], [-7.24, 4.56, 36.92], [-10.67, 8.59, 35.67], [-6.36, 2.73, 34.91], [-10.67, 8.59, 33.74], [-7.78, 3.46, 33.71], [-6.97, 5.28, 33.72], [-8.59, 1.64, 33.72], [-6.36, 2.73, 32.52], [-10.68, 8.59, 31.8], [-6.37, 2.73, 30.6], [-9.14, 0.55, 30.58], [-8.33, 2.34, 30.6], [-7.24, 4.58, 30.58], [-10.69, 8.61, 29.43], [-6.4, 2.68, 28.68], [-10.61, 8.53, 27.58], [-7.78, 3.42, 27.42], [-6.93, 5.21, 27.52], [-8.59, 1.58, 27.3], [-6.33, 2.71, 26.35], [-10.55, 1.27, 38.0], [-9.19, 4.2, 36.77], [-11.96, 2.0, 36.94], [-11.14, 3.84, 36.92], [-10.07, 6.02, 36.92], [-10.54, 1.26, 35.67], [-9.2, 4.19, 34.91], [-10.54, 1.26, 33.74], [-10.61, 4.93, 33.71], [-9.8, 6.74, 33.72], [-11.42, 3.11, 33.72], [-9.19, 4.19, 32.52], [-10.54, 1.26, 31.8], [-9.2, 4.19, 30.58], [-11.94, 1.98, 30.58], [-11.15, 3.8, 30.58], [-10.06, 6.05, 30.57], [-10.53, 1.27, 29.32], [-9.18, 4.14, 28.67], [-10.57, 1.21, 27.37], [-10.61, 4.94, 27.47], [-9.81, 6.7, 27.53], [-11.46, 3.09, 27.33], [-9.23, 4.11, 26.32], [-13.38, 2.74, 38.0], [-12.02, 5.66, 36.77], [-14.79, 3.47, 36.94], [-13.97, 5.31, 36.92], [-12.91, 7.49, 36.92], [-13.37, 2.73, 35.67], [-12.03, 5.66, 34.91], [-13.37, 2.73, 33.74], [-13.44, 6.39, 33.71], [-12.63, 8.21, 33.72], [-14.25, 4.57, 33.72], [-12.03, 5.66, 32.52], [-13.38, 2.73, 31.8], [-12.03, 5.66, 30.59], [-14.8, 3.47, 30.59], [-13.99, 5.27, 30.6], [-12.9, 7.52, 30.6], [-13.37, 2.74, 29.42], [-12.06, 5.66, 28.67], [-13.43, 2.74, 27.57], [-13.43, 6.36, 27.38], [-12.57, 8.17, 27.34], [-14.27, 4.58, 27.44], [-12.07, 5.57, 26.23], [-2.18, 4.2, 38.0], [-14.85, 7.13, 36.77], [-3.6, 4.93, 36.94], [-2.78, 6.77, 36.92], [-12.77, 0.16, 36.92], [-2.18, 4.2, 35.67], [-14.86, 7.13, 34.91], [-2.18, 4.19, 33.74], [-16.27, 7.86, 33.71], [-12.5, 0.88, 33.72], [-3.05, 6.04, 33.72], [-14.86, 7.12, 32.52], [-2.18, 4.19, 31.8], [-14.85, 7.12, 30.59], [-3.58, 4.92, 30.59], [-2.78, 6.73, 30.6], [-12.76, 0.18, 30.59], [-2.19, 4.18, 29.34], [-14.82, 7.13, 28.68], [-2.2, 4.3, 27.42], [-16.24, 7.89, 27.48], [-12.53, 0.91, 27.52], [-3.11, 6.12, 27.55], [-14.85, 7.15, 26.39], [-5.01, 5.67, 38.0], [-3.66, 8.59, 36.77], [-6.43, 6.4, 36.94], [-5.61, 8.24, 36.92], [-1.58, 1.63, 36.92], [-5.01, 5.66, 35.67], [-3.66, 8.59, 34.91], [-5.01, 5.66, 33.74], [-2.12, 0.53, 33.71], [-1.31, 2.35, 33.72], [-5.89, 7.51, 33.72], [-3.66, 8.59, 32.52], [-5.01, 5.66, 31.8], [-3.66, 8.59, 30.61], [-6.45, 6.4, 30.59], [-5.62, 8.2, 30.6], [-1.58, 1.65, 30.59], [-5.02, 5.66, 29.45], [-3.64, 8.6, 28.73], [-5.03, 5.68, 27.61], [-2.11, 0.59, 27.55], [-1.32, 2.41, 27.45], [-5.9, 7.5, 27.39], [-3.64, 8.72, 26.41]], "largest_force_eV_per_A": 0.067}, "notes_on_the_results": {"warnings": ["The joined cell has rearranged, moving an atom of O in La₂SiO₅ by 1.7 Å, and another search could end elsewhere."]}, "run_times": ["structure search with the learned potential PET-MAD and D3 (304 atoms): 927 s on 16 vCPUs (Intel Xeon).", "r²SCAN+rVV10 potentials and edges of a bulk crystal in our DFT code (32 atoms): 19 s on 16 vCPUs (Intel Xeon).", "HSE06 band edges of a bulk crystal in our DFT code (32 atoms): 12 s on 60 vCPUs (AMD EPYC).", "r²SCAN+rVV10 relaxation of a slab in our DFT code, 3 runs (144 to 304 atoms): 109 to 2,234 s each on 16 vCPUs (AMD EPYC).", "r²SCAN+rVV10 single point of a slab in our DFT code (304 atoms): 908 s on 60 vCPUs (Intel Xeon).", "r²SCAN+rVV10 single point of a slab in our DFT code, 2 runs (144 to 160 atoms): 226 to 272 s each on 16 vCPUs (AMD EPYC)."]}